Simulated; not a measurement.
{"material": "P-6m2 TaN(10-11) on P-3m1 CaMg₂Sb₂(0001)", "family": "metals on semiconductors and insulators", "design": {"substrate": "CaMg2Sb2", "film": "TaN P-6m2", "fit": 1}, "method": "One abrupt interface between two stoichiometric slabs in vacuum, at 0 K, with the film strained to the substrate. Indices are on the axes of each space group's standard setting. Each crystal was relaxed beforehand in r²SCAN+rVV10 in VASP. The learned potential PET-MAD ranked its faces and endings, and with D3 chose the arrangement, and but for magnetic metals and some other magnets set the film's thinning and inner displacements and each slab's far face, which DFT holds as they are. r²SCAN+rVV10 in our DFT code (PAW, 480 eV, dipole correction) relaxed up to 6 Å on each side of the interface, and the same atoms of each slab alone, for up to three pairs of endings. The values are those of the pair with the highest work of separation less the cost of its two cuts, which is the potential's less what the bare slabs gain in DFT. Band edges are those of the unstrained bulk crystals in HSE06, plus any spin–orbit shift from r²SCAN in VASP, lined up by the atoms' potentials in each slab's middle, and followed to the interface along any field there.", "check_against_measurements": {"summary": "The barriers were compared with published measurements on 249 pairs, whatever face was measured and with a pair's two barriers related by its measured gap, and were 0.45 eV off for electrons and 0.53 for holes (root mean square), with the largest misses on wide gaps. Their differences between two substrates under one metal beat predicting none, though for electrons only narrowly without the gaps of over 5 eV, but those between two metals on one substrate didn't: they were 0.44 eV off against 0.38, though 70% of those measured at 0.2 eV or more had the right sign. The works were compared with those of 62 pairs, mostly from liquid drops on ceramics or glass and then raised by 28% (the median by which the solid metals' calculated surface energies exceed their liquids' measured surface tensions), and were 0.76 J/m² too high on average, most of all on nitrides, SiC and diamond, and their differences were worse than predicting none (1.04 against 0.54 J/m²). The dipole is unchecked. Where two metals' barriers were calculated to differ by 0.65 eV or more, the measured difference was typically a third of that, so a ranking of metals is the calculation's, and may not hold in real contacts. The 25 electron barriers that were calculated at 0.6 eV or less, with 1.5 eV or more for holes, were 0.5 eV too low on average. About a fifth of the library was added after this comparison: most of its magnets, ordered alloys and semimetals, every crystal of over 24 atoms, and those with Pr, Nd or a noble gas. Eleven electron barriers with those metals, seven of them Cr's, were then 0.77 eV off, or 0.43 without Cr on BN, which was 2.2 eV too low. Three more were stopped unfinished.", "properties": {"electron barrier": {"bar": "missed, with an error in a change of substrate of 0.63 eV, against a bar of 0.40 and 1.31 for predicting no change", "least_change_taken_as_resolved": "0.65 eV"}, "hole barrier": {"bar": "missed, with an error in a change of substrate of 0.80 eV, against a bar of 0.40 and 1.71 for predicting no change", "least_change_taken_as_resolved": "0.8 eV"}}, "failed": {"a barrier's change between two metals on one substrate": "an error of 0.44 eV, against a bar of 0.40 and 0.38 for predicting no change", "work of separation": "an error in a change of 1.04 J/m², against a bar of 0.45 and 0.54 for predicting no change"}}, "known_limit": "Against measurements of liquid metals on crystals with a gap, this method's works of separation did worse than predicting no change. They are those of ideal, clean faces, and can be many times the measured ones, above all on diamond, SiC and nitrides.", "warnings": ["Nothing tests how far the two crystals would react in time, or whether this interface could be grown. Other faces, endings or oxygen contents can give very different values."], "substrate": {"formula": "CaMg2Sb2", "space_group": "P-3m1", "lattice_lengths_A": [4.652, 4.652, 7.538], "face": "(0001)", "cells_in_the_ending": 1, "outer_planes_before_relaxing": "Mg, Sb at 0.9 Å, Ca at 2.8 Å", "on_the_relaxed_bare_face": "each element's outermost atom lies at a depth of 0.0 Å for Mg, 0.6 Å for Sb and 2.6 Å for Ca", "hse06_gap_eV": 1.17, "r2scan_rvv10_gap_without_spin_orbit_coupling_eV": 1.15, "spin_orbit_coupling_included": true, "bare_ionisation_energy_eV": 3.88, "bare_electron_affinity_eV": 2.71}, "film": {"formula": "TaN", "space_group": "P-6m2", "lattice_lengths_A": [2.931, 2.931, 2.881], "face": "(10-11)", "cells_in_the_ending": 1, "outer_planes_before_relaxing": "Ta, N at 0.3 Å, Ta at 1.9 Å, N at 2.2 Å", "on_the_relaxed_bare_face": "each element's outermost atom lies at a depth of 0.0 Å for Ta and 0.3 Å for N", "note": "The lattice lengths are the unstrained crystal's, and the bare levels the strained film's.", "bare_work_function_eV": 4.59}, "fit": "5 cells of TaN(10-11) on 3 of CaMg₂Sb₂(0001), with [1-543] along [1-100], in 56.2 Å² and 115 atoms; the film is strained by +4.9% and −4.8% in the plane and +0.0% along its normal", "values": {"electron_barrier_eV": 0.36, "hole_barrier_eV": 0.81, "work_of_separation_J_per_m2": 2.36, "shortest_distance_across_A": 2.33, "interface_dipole_eV": 1.53}, "standard_errors": {}, "definitions": {"electron_barrier_eV": "The substrate's conduction edge less the Fermi level.", "hole_barrier_eV": "The Fermi level less the substrate's valence edge.", "work_of_separation_J_per_m2": "The energy to part the interface into two relaxed slabs, with the film still strained.", "shortest_distance_across_A": "The shortest distance between an atom of the substrate and one of the film.", "interface_dipole_eV": "How far joining raises the film's levels against the substrate's, from where a common vacuum level puts them."}, "search": ["the learned potential PET-MAD, with D3's dispersion, relaxed 32 placings, and has a work of separation of 2.37 J/m² for this one", "CaMg₂Sb₂ ends, before relaxing and in one cell of its face, in Mg, Sb at 0.9 Å, Ca at 2.8 Å", "TaN ends, before relaxing and in one cell of its face, in Ta, N at 0.3 Å, Ta at 1.9 Å, N at 2.2 Å"], "other_endings": [], "bonding": "shortest distance across 2.33 Å (N–Mg, the film's atom first); contacts within 1.17 times their covalent radii and 0.7 Å of both atoms' shortest: N–Mg 3.6 per nm² at 2.33–2.34 Å, Ta–Mg 8.9 per nm² at 2.76–2.95 Å, Ta–Sb 8.9 per nm² at 2.91–3.13 Å", "structure": {"cell_A": [[0.0, 8.057, 0.0], [-6.978, -4.029, 0.0], [0.0, 0.0, 48.0]], "symbols": "Mg Sb Ca Sb Mg Mg Sb Ca Sb Mg Mg Sb Ca Sb Mg Mg Sb Ca Sb Mg Mg Sb Ca Sb Mg Mg Sb Ca Sb Mg Mg Sb Ca Sb Mg Mg Sb Ca Sb Mg Mg Sb Ca Sb Mg N Ta N Ta N Ta N Ta N Ta N Ta N Ta N Ta N Ta N Ta N Ta N Ta N Ta N Ta N Ta N Ta N Ta N Ta N Ta N Ta N Ta N Ta N Ta N Ta N Ta N Ta N Ta N Ta N Ta N Ta N Ta N Ta N Ta N Ta N Ta", "substrate_atoms": 45, "positions_from_the_learned_potential_A": [[-2.33, 1.35, 7.15], [-4.65, 2.69, 7.74], [-4.65, 0.0, 9.7], [-2.33, 1.34, 11.52], [-4.65, 2.69, 12.45], [-2.33, 1.34, 14.43], [-4.65, 2.69, 15.36], [-4.65, 0.0, 17.21], [-2.33, 1.34, 19.06], [-4.65, 2.69, 19.99], [-2.33, 1.34, 21.97], [-4.66, 2.69, 22.91], [-4.68, 0.06, 24.71], [-2.52, 1.47, 26.73], [-4.95, 2.88, 27.44], [-4.65, -2.68, 7.15], [-0.0, 2.69, 7.74], [-6.97, 4.03, 9.7], [-4.65, -2.69, 11.52], [0.0, 2.69, 12.45], [-4.65, -2.69, 14.43], [0.0, 2.69, 15.36], [0.0, 0.0, 17.21], [-4.65, -2.69, 19.06], [0.0, 2.69, 19.99], [-4.65, -2.69, 21.97], [-0.0, 2.68, 22.91], [-0.04, 8.03, 24.68], [-4.6, 5.4, 26.31], [-6.95, -1.69, 27.43], [-0.0, 5.38, 7.15], [-2.33, -1.34, 7.74], [-2.32, 4.03, 9.7], [-6.98, 1.34, 11.52], [-2.33, 6.71, 12.45], [-6.98, 1.34, 14.43], [-2.33, 6.71, 15.36], [-2.33, 4.03, 17.21], [-6.98, 1.34, 19.06], [-2.33, 6.71, 19.99], [-6.98, 1.34, 21.97], [-2.33, -1.34, 22.93], [-2.29, 3.97, 24.7], [-0.0, 5.15, 26.74], [-2.4, -1.37, 27.52], [-5.97, -1.81, 40.85], [-1.02, 2.66, 40.63], [-0.85, 1.14, 39.06], [-5.82, -1.73, 38.76], [-0.01, 3.24, 37.14], [-0.78, 1.19, 36.86], [-1.94, 2.13, 35.27], [-6.91, -0.74, 34.96], [-6.66, -2.21, 33.38], [-1.86, 2.17, 33.07], [-5.8, -0.1, 31.47], [-6.59, -2.17, 31.15], [-0.67, 2.83, 29.56], [-2.88, 3.16, 29.31], [-1.79, -1.01, 40.85], [-3.81, -0.57, 40.63], [-3.64, -2.08, 39.06], [-1.64, -0.92, 38.76], [-2.8, 0.01, 37.14], [-3.57, -2.04, 36.86], [-4.73, -1.1, 35.27], [-2.72, 0.06, 34.96], [-2.48, -1.41, 33.38], [-4.65, -1.05, 33.07], [-1.62, 0.7, 31.5], [-2.44, -1.39, 31.15], [-3.56, -0.44, 29.58], [-5.69, -0.02, 29.31], [-4.58, 3.83, 40.85], [-6.61, -3.79, 40.63], [-6.43, 2.75, 39.06], [-4.43, 3.91, 38.76], [-5.6, -3.21, 37.14], [-6.36, 2.8, 36.86], [-0.54, -0.29, 35.27], [-5.51, -3.16, 34.96], [-5.27, 3.42, 33.38], [-0.46, -0.25, 33.07], [-4.41, -2.52, 31.49], [-5.19, 3.47, 31.15], [-6.35, -3.65, 29.6], [-1.55, 0.69, 29.33], [-0.39, 4.63, 40.85], [-2.42, 5.07, 40.63], [-2.25, 3.56, 39.06], [-0.24, 4.72, 38.76], [-1.41, 5.65, 37.14], [-2.18, 3.6, 36.86], [-3.33, 4.54, 35.27], [-1.33, 5.7, 34.96], [-1.08, 4.23, 33.38], [-3.25, 4.59, 33.07], [-0.22, 6.34, 31.5], [-1.0, 4.27, 31.15], [-2.17, 5.23, 29.58], [-4.42, -2.53, 29.28], [-3.18, 1.41, 40.85], [-5.21, 1.85, 40.63], [-5.04, 0.34, 39.06], [-3.03, 1.5, 38.76], [-4.2, 2.43, 37.14], [-4.97, 0.38, 36.86], [-6.12, 1.32, 35.27], [-4.12, 2.48, 34.96], [-3.87, 1.01, 33.38], [-6.04, 1.37, 33.07], [-3.0, 3.12, 31.47], [-3.8, 1.05, 31.14], [-4.88, 2.06, 29.56], [-0.2, 6.39, 29.33]], "relaxed_positions_A": [[-2.33, 1.35, 7.15], [-4.65, 2.69, 7.74], [-4.65, 0.0, 9.7], [-2.33, 1.34, 11.52], [-4.65, 2.69, 12.45], [-2.33, 1.34, 14.43], [-4.65, 2.69, 15.36], [-4.65, 0.0, 17.21], [-2.33, 1.34, 19.06], [-4.65, 2.69, 19.99], [-2.33, 1.34, 21.97], [-4.65, 2.7, 22.88], [-4.65, 0.08, 24.71], [-2.48, 1.5, 26.75], [-4.9, 2.95, 27.46], [-4.65, -2.68, 7.15], [-0.0, 2.69, 7.74], [-6.97, 4.03, 9.7], [-4.65, -2.69, 11.52], [0.0, 2.69, 12.45], [-4.65, -2.69, 14.43], [0.0, 2.69, 15.36], [0.0, 0.0, 17.21], [-4.65, -2.69, 19.06], [0.0, 2.69, 19.99], [-4.65, -2.69, 21.97], [0.01, 2.68, 22.88], [-0.0, 8.06, 24.72], [-4.56, 5.44, 26.26], [-6.89, -1.68, 27.46], [-0.0, 5.38, 7.15], [-2.33, -1.34, 7.74], [-2.32, 4.03, 9.7], [-6.98, 1.34, 11.52], [-2.33, 6.71, 12.45], [-6.98, 1.34, 14.43], [-2.33, 6.71, 15.36], [-2.33, 4.03, 17.21], [-6.98, 1.34, 19.06], [-2.33, 6.71, 19.99], [-6.98, 1.34, 21.97], [-2.31, -1.33, 22.91], [-2.26, 4.0, 24.7], [0.05, 5.18, 26.75], [-2.38, -1.37, 27.55], [-5.99, -1.83, 40.9], [-1.04, 2.64, 40.68], [-0.86, 1.12, 39.11], [-5.84, -1.74, 38.81], [-0.03, 3.22, 37.19], [-0.79, 1.17, 36.91], [-1.95, 2.11, 35.32], [-6.92, -0.76, 35.01], [-6.69, -2.24, 33.42], [-1.88, 2.15, 33.11], [-5.83, -0.13, 31.5], [-6.62, -2.2, 31.21], [-0.7, 2.81, 29.6], [-2.92, 3.15, 29.37], [-1.8, -1.02, 40.9], [-3.83, -0.58, 40.68], [-3.66, -2.1, 39.11], [-1.65, -0.94, 38.81], [-2.82, -0.0, 37.19], [-3.58, -2.06, 36.91], [-4.74, -1.11, 35.32], [-2.74, 0.05, 35.01], [-2.51, -1.44, 33.42], [-4.68, -1.08, 33.11], [-1.65, 0.67, 31.52], [-2.45, -1.41, 31.21], [-3.58, -0.47, 29.63], [-5.71, -0.05, 29.37], [-4.59, 3.81, 40.9], [-6.62, -3.81, 40.68], [-6.45, 2.74, 39.11], [-4.44, 3.9, 38.81], [-5.61, -3.23, 37.19], [-6.38, 2.78, 36.91], [-0.56, -0.31, 35.32], [-5.53, -3.18, 35.01], [-5.29, 3.4, 33.42], [-0.49, -0.27, 33.12], [-4.44, -2.55, 31.51], [-5.22, 3.44, 31.21], [-6.39, -3.68, 29.65], [-1.56, 0.67, 29.38], [-0.4, 4.62, 40.9], [-2.43, 5.06, 40.68], [-2.26, 3.54, 39.11], [-0.25, 4.7, 38.81], [-1.42, 5.64, 37.19], [-2.19, 3.58, 36.91], [-3.35, 4.53, 35.32], [-1.34, 5.69, 35.01], [-1.11, 4.21, 33.42], [-3.28, 4.56, 33.12], [-0.25, 6.31, 31.52], [-1.04, 4.24, 31.19], [-2.21, 5.21, 29.63], [-4.42, -2.55, 29.32], [-3.2, 1.39, 40.9], [-5.22, 1.83, 40.68], [-5.05, 0.32, 39.11], [-3.04, 1.48, 38.81], [-4.21, 2.41, 37.19], [-4.98, 0.36, 36.91], [-6.14, 1.3, 35.32], [-4.13, 2.46, 35.01], [-3.9, 0.99, 33.42], [-6.07, 1.34, 33.11], [-3.03, 3.09, 31.5], [-3.83, 1.02, 31.2], [-4.91, 2.03, 29.61], [-0.21, 6.39, 29.39]], "largest_force_eV_per_A": 0.041}, "run_times": ["structure search with the learned potential PET-MAD and D3 (115 atoms): 177 s on 16 vCPUs (AMD EPYC).", "r²SCAN+rVV10 potentials and edges of a bulk crystal in our DFT code (5 atoms): 6 s on 16 vCPUs (Intel Xeon).", "HSE06 band edges of a bulk crystal in our DFT code (5 atoms): 7 s on 16 vCPUs (AMD EPYC).", "r²SCAN+rVV10 relaxation of a slab in our DFT code, 3 runs (45 to 115 atoms): 27 to 134 s each on 16 vCPUs (AMD EPYC).", "r²SCAN+rVV10 single point of a slab in our DFT code, 3 runs (45 to 115 atoms): 76 to 485 s each on 16 vCPUs (AMD EPYC)."]}